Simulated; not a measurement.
{"property": "energy of slip along a plane", "host": "BP", "host_structure": "zinc-blende", "slip": "slip by 1/6[1 1 -2] on (1 1 1), in the glide set", "series": ["The slip by 1/6[1 1 -2] on (1 1 1), in the glide set in zinc-blende crystals", "Slip in zinc-blende BP"], "definition": "It's the generalised stacking-fault energy: the excess over the perfect crystal, for each unit of area, as the crystal above a plane slips on that below. Its highest value is the unstable fault energy, and isn't a dislocation's Peierls barrier. On the straight path the atoms and the cell relax only along the normal. No atom relaxes along the vector, and the plane keeps its smallest cell, so a lower route may exist.", "method": "r²SCAN, with plane waves and PAW, in a leaning periodic cell of 16 atoms with no vacuum, and one slip plane in its 21 Å. The learned potential PET-MAD mapped 77 shifts, up to 0.7 Å to either side of the straight path. It found no route over 4% lower, and r²SCAN's top fell by under 2% when it was shaken and freed sideways. The plane waves faded out smoothly about a cutoff of 300 eV, with Gaussian smearing of 0.05 eV, and energies are taken to zero width. It was relaxed on 8×8×1 k-points, and its energy is on 14×14×1. The DFT code's search for lower electronic states ran on each final structure, and included magnetic ones. HSE06, PBEsol and LDA repeated the highest points and the end as single points on r²SCAN's structures, at 300, 300 and 300 eV. The structures were scaled by 0.996 for PBEsol and 0.990 for LDA, which brings the pure host to that functional's own volume. HSE06 took the coarser mesh, and its energies add r²SCAN's change from that to the finer one. There is no spin–orbit coupling, and no vibration or temperature. Neighbours are listed out to 2.40 Å, or to 1.22 times the nearest one's distance if that is more.", "known_errors": "The energy of slip hasn't been checked against measurements. Cells half as long again moved six curves' tops by 0.3% on average. A search on a wider grid, with about four times the points, found no lower unbroken path for any of 20 curves drawn at random.", "geometry_r2SCAN": {"vector_in_the_printed_cells_ang": [1.604, 0.926, 0.0], "its_length_ang": 1.852, "gap_between_the_atomic_planes_ang": 0.655}, "straight_path": {"highest_energy_mJ_per_m2": {"r2SCAN": 2890, "HSE06": 3059, "PBEsol": 2762, "LDA": 2838}, "agreement": "The methods agree on the sign. They span 297, or 10% of their mean size.", "its_share_of_the_vector": 0.5, "steepest_slope_r2SCAN_GPa": 53.15, "curve_r2SCAN": {"share_of_the_vector": [0.1, 0.2, 0.3, 0.4, 0.5, 0.6, 0.7, 0.8, 0.9, 1.0], "energy_mJ_per_m2": [443, 1379, 2204, 2717, 2890, 2720, 2227, 1429, 511, 75.3], "restoring_stress_GPa": [42.84, 51.72, 37.85, 18.28, -0.05, -17.72, -36.19, -50.9, -42.1, 0.0], "expansion_along_the_normal_ang": [0.02, 0.07, 0.12, 0.16, 0.17, 0.17, 0.14, 0.1, 0.07, 0.06], "gap_on_the_mesh_eV": [0.8, 0.0, 0.0, 0.0, 0.0, 0.0, 0.0, 0.0, 0.81, 1.62], "shortest_distance_across_the_plane_ang": ["P–B 1.89", "P–B 1.86", "P–B 1.84", "P–B 1.84", "P–B 1.84", "P–B 1.84", "P–B 1.84", "P–B 1.86", "P–B 1.90", "P–B 1.97"]}, "at_the_highest_point_r2SCAN": {"on_the_coarser_mesh_mJ_per_m2": 2894, "nearest_inequivalent_atoms": [{"element": "P", "height_ang": -3.04, "neighbours_ang": "4 B at 1.964", "bader_charge_e": -0.65}, {"element": "B", "height_ang": -2.39, "neighbours_ang": "1 P at 1.941, 3 P at 1.964", "bader_charge_e": 0.74}, {"element": "P", "height_ang": -0.45, "neighbours_ang": "2 B at 1.835, 1 B at 1.941", "bader_charge_e": -1.1}, {"element": "B", "height_ang": 0.45, "neighbours_ang": "2 P at 1.835, 1 P at 1.921", "bader_charge_e": 1.01}, {"element": "P", "height_ang": 2.37, "neighbours_ang": "1 B at 1.921, 3 B at 1.965", "bader_charge_e": -0.69}, {"element": "B", "height_ang": 3.02, "neighbours_ang": "4 P at 1.965", "bader_charge_e": 0.68}], "cell_ang": [[3.208, 0.0, 0.0], [1.604, 2.778, 0.0], [-0.802, -0.463, 21.123]], "atoms_ang": ["B 1.604 0.926 0.273", "P 1.604 0.926 2.237", "B 3.208 1.852 2.892", "P 3.208 1.852 4.856", "B 0.000 0.000 5.511", "P 0.000 0.000 7.474", "B 1.604 0.926 8.129", "P 1.604 0.926 10.069", "B 4.010 2.315 10.962", "P 4.010 2.315 12.883", "B 0.802 0.463 13.539", "P 0.802 0.463 15.503", "B 2.406 1.389 16.158", "P 2.406 1.389 18.122", "B 4.010 2.315 18.777", "P 4.010 2.315 20.741"]}}, "energy_at_the_straight_path's_end_mJ_per_m2": {"r2SCAN": 75.3, "HSE06": 73.3, "PBEsol": 40.7, "LDA": 43.0}, "perfect_crystal_r2SCAN": {"space_group": "F-43m (216)", "unstrained_cell_to_which_the_indices_refer": {"a_ang": 4.536, "b_ang": 4.536, "c_ang": 4.536, "alpha": 90.0, "beta": 90.0, "gamma": 90.0}, "bulk_modulus_at_fixed_shape_and_sites_GPa": 169, "unstrained_gap_eV": 1.41, "atoms": [{"element": "B", "neighbours_ang": "4 P at 1.964", "bader_charge_e": 0.68}, {"element": "P", "neighbours_ang": "4 B at 1.964", "bader_charge_e": -0.68}]}, "run_times": ["r²SCAN relaxation of the perfect crystal, in the DFT code (2 atoms): 7 s on 8 vCPUs (AMD EPYC).", "a search of paths of slip on the learned potential PET-MAD (10 atoms): 35 s on 16 vCPUs (AMD EPYC).", "r²SCAN single points of the perfect crystal, in the DFT code (16 atoms): 38 s on 8 vCPUs (Intel Xeon).", "r²SCAN relaxations and single points along a slip, in the DFT code, 2 runs (16 atoms): 71 to 148 s each on 16 vCPUs (Intel Xeon).", "HSE06 single points on r²SCAN's structures, in the DFT code (16 atoms): 61 s on 16 vCPUs (AMD EPYC).", "PBEsol search for the perfect crystal's volume, in the DFT code (2 atoms): 4 s on 8 vCPUs (AMD EPYC).", "PBEsol single points on r²SCAN's structures, in the DFT code (16 atoms): 27 s on 16 vCPUs (Intel Xeon).", "LDA search for the perfect crystal's volume, in the DFT code (2 atoms): 3 s on 8 vCPUs (AMD EPYC).", "LDA single points on r²SCAN's structures, in the DFT code (16 atoms): 18 s on 16 vCPUs (AMD EPYC)."]}